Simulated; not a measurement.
{"material": "P6₃/mmc Tb(0001) on R3m InSe(0001)", "family": "metals on semiconductors and insulators", "design": {"substrate": "InSe R3m", "film": "Tb", "fit": 1}, "method": "One abrupt interface between two stoichiometric slabs in vacuum, at 0 K, with the film strained to the substrate. Indices are on the axes of each space group's standard setting. Each crystal was relaxed beforehand in r²SCAN+rVV10 in VASP. The learned potential PET-MAD ranked its faces and endings, and with D3 chose the arrangement, and but for magnetic metals and some other magnets set the film's thinning and inner displacements and each slab's far face, which DFT holds as they are. r²SCAN+rVV10 in our DFT code (PAW, 480 eV, dipole correction) relaxed up to 6 Å on each side of the interface, and the same atoms of each slab alone, for up to three pairs of endings. The values are those of the pair with the highest work of separation less the cost of its two cuts, which is the potential's less what the bare slabs gain in DFT. Band edges are those of the unstrained bulk crystals in HSE06, plus any spin–orbit shift from r²SCAN in VASP, lined up by the atoms' potentials in each slab's middle, and followed to the interface along any field there.", "check_against_measurements": {"summary": "The barriers were compared with published measurements on 249 pairs, whatever face was measured and with a pair's two barriers related by its measured gap, and were 0.45 eV off for electrons and 0.53 for holes (root mean square), with the largest misses on wide gaps. Their differences between two substrates under one metal beat predicting none, though for electrons only narrowly without the gaps of over 5 eV, but those between two metals on one substrate didn't: they were 0.44 eV off against 0.38, though 70% of those measured at 0.2 eV or more had the right sign. The works were compared with those of 62 pairs, mostly from liquid drops on ceramics or glass and then raised by 28% (the median by which the solid metals' calculated surface energies exceed their liquids' measured surface tensions), and were 0.76 J/m² too high on average, most of all on nitrides, SiC and diamond, and their differences were worse than predicting none (1.04 against 0.54 J/m²). The dipole is unchecked. Where two metals' barriers were calculated to differ by 0.65 eV or more, the measured difference was typically a third of that, so a ranking of metals is the calculation's, and may not hold in real contacts. The 25 electron barriers that were calculated at 0.6 eV or less, with 1.5 eV or more for holes, were 0.5 eV too low on average. About a fifth of the library was added after this comparison: most of its magnets, ordered alloys and semimetals, every crystal of over 24 atoms, and those with Pr, Nd or a noble gas. Eleven electron barriers with those metals, seven of them Cr's, were then 0.77 eV off, or 0.43 without Cr on BN, which was 2.2 eV too low. Three more were stopped unfinished.", "properties": {"electron barrier": {"bar": "missed, with an error in a change of substrate of 0.63 eV, against a bar of 0.40 and 1.31 for predicting no change", "least_change_taken_as_resolved": "0.65 eV"}, "hole barrier": {"bar": "missed, with an error in a change of substrate of 0.80 eV, against a bar of 0.40 and 1.71 for predicting no change", "least_change_taken_as_resolved": "0.8 eV"}}, "failed": {"a barrier's change between two metals on one substrate": "an error of 0.44 eV, against a bar of 0.40 and 0.38 for predicting no change", "work of separation": "an error in a change of 1.04 J/m², against a bar of 0.45 and 0.54 for predicting no change"}}, "known_limit": "Against measurements of liquid metals on crystals with a gap, this method's works of separation did worse than predicting no change. They are those of ideal, clean faces, and can be many times the measured ones, above all on diamond, SiC and nitrides. Where our DFT code holds a lanthanide's 4f shell in the core, it uses pslibrary's PAW files with an added f projector. That projector was set by agreement with VASP, so a repeat in VASP isn't wholly independent. Our DFT code often warns that a k-mesh, which is shifted off Γ, lacks the crystal's symmetry. For 107 bulk crystals with that warning, the HSE06 gaps were within 0.1 eV of VASP's. Its effect on the slabs is untested.", "warnings": ["The 4f electrons of Tb are held in the core, as for a trivalent atom, by pslibrary's PAW files with an added f projector that was set by agreement with VASP.", "Nothing tests how far the two crystals would react in time, or whether this interface could be grown. Other faces, endings or oxygen contents can give very different values."], "caution": "Some of these results are doubtful; see the notes after them.", "substrate": {"formula": "InSe", "space_group": "R3m", "lattice_lengths_A": [4.022, 4.022, 25.297], "face": "(0001)", "cells_in_the_ending": 1, "outer_planes_before_relaxing": "Se, In at 1.3 Å", "on_the_relaxed_bare_face": "each element's outermost atom lies at a depth of 0.0 Å for Se and 1.3 Å for In", "hse06_gap_eV": 1.12, "r2scan_rvv10_gap_without_spin_orbit_coupling_eV": 0.8, "spin_orbit_coupling_included": true, "bare_ionisation_energy_eV": 5.68, "bare_electron_affinity_eV": 4.55}, "film": {"formula": "Tb", "space_group": "P6_3/mmc", "lattice_lengths_A": [3.636, 3.636, 5.632], "face": "(0001)", "cells_in_the_ending": 1, "outer_planes_before_relaxing": "Tb, Tb at 2.8 Å", "note": "The lattice lengths are the unstrained crystal's, and the bare levels the strained film's.", "bare_work_function_eV": 3.45}, "fit": "4 cells of Tb(0001) on 3 of InSe(0001), with [2-1-10] along [10-10], in 42.0 Å² and 56 atoms; the film is strained by −4.2% and −4.2% in the plane and +3.5% along its normal", "values": {"electron_barrier_eV": 0.66, "hole_barrier_eV": 0.47, "work_of_separation_J_per_m2": 1.78, "shortest_distance_across_A": 2.69, "interface_dipole_eV": -1.76}, "standard_errors": {}, "definitions": {"electron_barrier_eV": "The substrate's conduction edge less the Fermi level.", "hole_barrier_eV": "The Fermi level less the substrate's valence edge.", "work_of_separation_J_per_m2": "The energy to part the interface into two relaxed slabs, with the film still strained.", "shortest_distance_across_A": "The shortest distance between an atom of the substrate and one of the film.", "interface_dipole_eV": "How far joining raises the film's levels against the substrate's, from where a common vacuum level puts them."}, "search": ["the learned potential PET-MAD, with D3's dispersion, relaxed 32 placings, and has a work of separation of 1.87 J/m² for this one", "InSe ends, before relaxing and in one cell of its face, in Se, In at 1.3 Å", "Tb ends, before relaxing and in one cell of its face, in Tb, Tb at 2.8 Å", "the potential has no spin, and was given Y in place of Tb"], "other_endings": [], "bonding": "shortest distance across 2.69 Å (Tb–Se, the film's atom first); contacts within 1.17 times their covalent radii and 0.7 Å of both atoms' shortest: Tb–Se 16.7 per nm² at 2.69–2.93 Å", "structure": {"cell_A": [[0.0, 6.966, 0.0], [-6.033, -3.483, 0.0], [0.0, 0.0, 50.4]], "symbols": "Se In In Se Se In In Se Se In In Se Se In In Se Se In In Se Se In In Se Se In In Se Se In In Se Se In In Se Tb Tb Tb Tb Tb Tb Tb Tb Tb Tb Tb Tb Tb Tb Tb Tb Tb Tb Tb Tb", "substrate_atoms": 36, "positions_from_the_learned_potential_A": [[-2.01, 3.49, 7.06], [-4.02, 2.33, 8.33], [-4.02, 2.32, 11.13], [-0.0, 0.0, 12.4], [-4.02, 2.32, 15.5], [-2.01, 1.16, 16.77], [-2.01, 1.16, 19.56], [-4.02, 2.32, 20.83], [-2.01, 1.16, 23.93], [-4.01, 0.01, 25.26], [-5.07, 1.76, 27.64], [-1.13, -0.63, 29.49], [-4.02, 0.01, 7.06], [-6.03, -1.15, 8.33], [-0.0, 2.32, 11.13], [-2.01, 3.48, 12.4], [-0.0, 2.32, 15.5], [-4.02, -2.32, 16.77], [-4.02, -2.32, 19.56], [0.0, 2.32, 20.83], [-4.02, -2.32, 23.93], [-6.02, -3.47, 25.25], [-1.01, 1.7, 27.64], [-3.14, 2.84, 29.52], [-6.03, -3.48, 7.06], [-2.01, -1.15, 8.33], [-2.01, -1.16, 11.13], [-4.02, 0.0, 12.4], [-2.01, -1.16, 15.5], [-6.03, 1.16, 16.77], [0.0, 4.64, 19.56], [-2.01, -1.16, 20.83], [-0.0, 4.64, 23.93], [-2.0, 3.49, 25.26], [-2.99, -1.72, 27.63], [-5.16, -0.64, 29.53], [-1.13, 2.85, 43.34], [-2.13, 4.6, 40.51], [-1.13, 2.86, 37.56], [-2.15, 4.56, 34.67], [-1.13, 2.84, 31.56], [-1.13, -0.64, 43.34], [-2.13, 1.12, 40.51], [-1.13, -0.62, 37.56], [-2.16, 1.16, 34.66], [-1.13, -0.63, 32.17], [-4.14, 1.11, 43.34], [-5.15, 2.86, 40.51], [-4.15, 1.12, 37.56], [-5.1, 2.86, 34.66], [-4.16, 1.12, 31.56], [-4.14, -2.38, 43.34], [-5.15, -0.62, 40.51], [-4.15, -2.37, 37.56], [-5.15, -0.63, 34.51], [-4.13, -2.37, 31.55]], "relaxed_positions_A": [[-2.01, 3.49, 7.06], [-4.02, 2.33, 8.33], [-4.02, 2.32, 11.13], [0.0, 0.0, 12.4], [-4.02, 2.32, 15.5], [-2.01, 1.16, 16.77], [-2.01, 1.16, 19.56], [-4.02, 2.32, 20.83], [-2.01, 1.16, 23.93], [-4.01, 0.01, 25.26], [-5.02, 1.79, 27.62], [-1.08, -0.63, 29.35], [-4.02, 0.01, 7.06], [-6.03, -1.15, 8.33], [0.0, 2.32, 11.13], [-2.01, 3.48, 12.4], [0.0, 2.32, 15.5], [-4.02, -2.32, 16.77], [-4.02, -2.32, 19.56], [0.0, 2.32, 20.83], [-4.02, -2.32, 23.93], [-6.01, -3.47, 25.24], [-0.96, 1.72, 27.62], [-3.13, 2.88, 29.51], [-6.03, -3.48, 7.06], [-2.01, -1.15, 8.33], [-2.01, -1.16, 11.13], [-4.02, 0.0, 12.4], [-2.01, -1.16, 15.5], [-6.03, 1.16, 16.77], [0.0, 4.64, 19.56], [-2.01, -1.16, 20.83], [0.0, 4.64, 23.93], [-2.0, 3.49, 25.26], [-3.0, -1.73, 27.61], [-5.13, -0.65, 29.51], [-1.13, 2.84, 43.27], [-2.13, 4.59, 40.44], [-1.13, 2.85, 37.48], [-2.16, 4.56, 34.64], [-1.13, 2.84, 31.6], [-1.13, -0.65, 43.27], [-2.13, 1.11, 40.44], [-1.13, -0.64, 37.48], [-2.17, 1.15, 34.61], [-1.15, -0.64, 32.04], [-4.15, 1.09, 43.27], [-5.15, 2.85, 40.44], [-4.15, 1.1, 37.48], [-5.11, 2.85, 34.63], [-4.16, 1.12, 31.6], [-4.15, -2.39, 43.27], [-5.15, -0.63, 40.44], [-4.15, -2.38, 37.48], [-5.16, -0.63, 34.56], [-4.16, -2.37, 31.64]], "largest_force_eV_per_A": 0.037}, "notes_on_the_results": {"warnings": ["The joined cell has rearranged, moving an atom of In in InSe by 2.1 Å, and another search could end elsewhere."]}, "run_times": ["structure search with the learned potential PET-MAD and D3 (56 atoms): 85 s on 16 vCPUs (AMD EPYC).", "r²SCAN+rVV10 potentials and edges of a bulk crystal in our DFT code (4 atoms): 8 s on 16 vCPUs (Intel Xeon).", "HSE06 band edges of a bulk crystal in our DFT code (4 atoms): 13 s on 16 vCPUs (AMD EPYC).", "r²SCAN+rVV10 relaxation of a slab in our DFT code, 3 runs (20 to 56 atoms): 32 to 355 s each on 16 vCPUs (AMD EPYC).", "r²SCAN+rVV10 single point of a slab in our DFT code, 3 runs (20 to 56 atoms): 42 to 275 s each on 16 vCPUs (AMD EPYC, Intel Xeon)."]}